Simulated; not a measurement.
{"series": "W clusters on Si(100)-(2×1), with one F on each dimer atom", "what_changes": "the number of atoms", "about": "These values are gathered from the members' own records, and the series may have further members that aren't given here. A pair of members is compared in the methods that have both. The methods disagree on it if two put it in opposite orders, each by more than any stated margin, and it's otherwise too close to tell if one is within that margin. Signs are counted likewise. A percentage is null where the mean size is within the margin. Agreement between methods doesn't show that they're right.", "quantities": [{"quantity": "energy per atom over the bulk metal, in eV", "methods_and_checks": ["Slab DFT in our DFT code, on the lowest flat and heaped clusters that a search with learned potentials and DFT found. Each semilocal method relaxed those, and any hybrid's or VASP's values are single points. A positive binding is a gain. One that breaks or much stretches a bond of the slab counts as reacted, and is used only where no other was found, or where most clusters react. A cluster is heaped if an atom sits on top of others, or stands over 1.2 Å above one and clearly further from the slab, so an upright one counts. Any other is called flat, and can be tilted, puckered or even three-dimensional. Either may be a saddle. This method missed our own marks against measurements. In r²SCAN+rVV10, dimers' binding on metals had a median error of 47% (0.09 eV; always guessing the measured median gives 34%), too strong in 6 of 14, with the right sign in 10 of 11 changes over 0.1 eV. Lone atoms' binding, nearly all on metals, had a median error of 26% (0.53 eV; always guessing the measured median gives 15%), too strong in 21 of 26, with the right sign in 48 of 62 changes over 0.1 eV. Whether the flat cluster of six is the lower gave the observed wetting in 50 of 59 pairs, and wrongly said 'wets' in 9 and 'does not wet' in 0, while guessing that metals alone are wetted gets 50. No nitride, silica or passivated face was among these. The search can miss a form's lowest cluster, and the slab, its mesh or a sheet's cell can be too small. A search of twice the effort from another seed, on 25 random pairs whose surface mostly stays intact, ended over 0.1 eV lower for 8 of 129 structures and as much higher for 1 (by at most 1.2 eV, or 11% of that one's binding against free atoms). It found 6 forms that the first hadn't, and missed 3. With a denser mesh (and a metal one layer thicker) or a wider sheet, the binding per atom of 12 clusters of four against free atoms moved by at most 0.09 eV (2%). Heaped less flat moved by at most 0.11 eV (10% of its mean size), but for one case whose new search missed the lowest heap, by 2.0 eV."], "members": [{"member": "2 atoms", "note": "The surface reacts, and a lower structure may well have been missed.", "r²SCAN+rVV10": 2.86, "PBEsol": 2.73, "rev-vdW-DF2": 2.66}, {"member": "3 atoms", "note": "The surface reacts, and a lower structure may well have been missed.", "r²SCAN+rVV10": 2.44, "PBEsol": 2.18, "rev-vdW-DF2": 2.3}], "agreement": {"margin": 0.04, "all methods": {"on_each_member's_sign": {"agree": 2, "disagree": 0}, "on_each_pair's_order": {"agree": 1, "disagree": 0}}, "PBEsol against r²SCAN+rVV10": {"on_each_member's_sign": {"agree": 2, "disagree": 0}, "on_each_pair's_order": {"agree": 1, "disagree": 0}, "mean_difference": -0.195, "mean_absolute_difference_as_percent_of_the_mean_size": 7.4, "mean_absolute_difference_in_changes_between_members_as_percent_of_their_mean_size": 31.0}, "rev-vdW-DF2 against r²SCAN+rVV10": {"on_each_member's_sign": {"agree": 2, "disagree": 0}, "on_each_pair's_order": {"agree": 1, "disagree": 0}, "mean_difference": -0.17, "mean_absolute_difference_as_percent_of_the_mean_size": 6.4, "mean_absolute_difference_in_changes_between_members_as_percent_of_their_mean_size": 14.3}}}]}